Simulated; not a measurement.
{"series": "Thermal ALD from TiF4 and SiHCl3 and then H2", "what_changes": "the film or its face", "about": "These values are gathered from the members' own records, and the series may have further members that aren't given here. A pair of members is compared in the methods that have both. The methods disagree on it if two put it in opposite orders, each by more than any stated margin, and it's otherwise too close to tell if one is within that margin. Signs are counted likewise. A percentage is null where the mean size is within the margin. Agreement between methods doesn't show that they're right.", "quantities": [{"quantity": "the lowest temperature at which the film grows, limited or not, in K", "methods_and_checks": ["Our own mean-field simulations of thermal ALD on one face of the film, every 25 °C from 50 to 650 °C, with rate constants from plane-wave DFT: rev-vdW-DF2's structures and vibrations, and each functional's single points. Doses are 10 Pa of the precursor for 2 s and 100 Pa of each co-reactant for 10 s. optB88-vdW is close kin to rev-vdW-DF2, and RPBE has no dispersion, which can give a molecule a false barrier to landing. The model has only the film's own surface and buries free carbon only where a quantity says so, so it can miss the decomposition that ends a real window. It assumes that by-products never return, so that an uphill cycle can run, that a dose of Si or B limits itself, and that just one layer of a compound film can react in a cycle, and mixes freely. It also assumes that H and a co-reactant's own species don't crowd the precursor's, though in DFT's layers they do. Many windows rest on that, so a note gives rev-vdW-DF2's value with shared crowding where it differs. Each cycle has its own list of steps, whose choice can change a carbon-bearing precursor's growth hundreds of times, and decide whether there is any. A full layer can jam, since a step's products need their whole size in it, which can give a false lack of growth. Growth can be very sensitive to those sizes: making one residue 7% smaller cut one cycle's a hundredfold, and giving fragments that differ only in H their own sizes, in place of one, moved some onsets by over 200 K, in several functionals alike. Growth counts as the film's where it's near its composition, the precursor doesn't go on depositing with its residues, and no one foreign solid stays favoured, with over one atom a nm² of its foreign elements on the face, through all the doses (in unlimited growth, the precursor's) of the last cycle, or of most of the last ones where they swing. One usually is after some dose, so a real film may be impure. Growth doesn't count as self-limited where a longer dose of the precursor, or of a co-reactant with Al or Zn, was found to raise the deposit steeply, to several layers. All four functionals put every checked deposition from a halide, a carbonyl or RuO4 too far uphill, by about half of its enthalpy's mean size, so a lack of growth, or etching, may be false even where they agree. This model missed our pass mark against published processes (70% of each outcome right, and temperatures within 50 K, better than guessing their median and 75% in order). So did an earlier version, whose cases guided its changes. It ran at its own doses, on flat faces, and is fitted to no case, but wasn't built blind to any. Growth counted, self-limited or not, at any temperature that the paper tried, unless one foreign solid stayed favoured. The figures are rev-vdW-DF2's. Its new cases are too few for a pass. Of 6 processes that grew the metal, it grew it in 3, but all of those are just old cases with one more dose. In 6 that grew an oxide or a nitride, it grew no metal, but nothing else either. For 7 precursors, its temperatures of decomposition were a mean 219 K from the published ones (42% of the absolute temperature; +162 K with its sign), or 120 K (23%; +40 K) if their carbon can become graphite, against 85 K for guessing their median. Many of the published ones are only upper bounds, and one is disputed. On the old cases, which are no test of the changes, it grew the metal in 19 of the 24 that did (RPBE in 4, and rev-vdW-DF2 in 2 if every adsorbate crowds every other), and wrongly in 3 of the 11 that didn't. It was off by 78 K (16%; +58 K) in 18 lowest reported temperatures of growth, against 47 K for guessing, and by 267 K (50%; +255 K) in 8 of decomposition, or 126 K (24%; +37 K) with graphite, against 86 K. Temperatures outside 50 to 650 °C count as those ends, and without graphite 9 of the 15 precursors didn't decompose below 650 °C. Most of the processes that grew the metal burn the ligands of Ru, Rh or Ir, and none confirms the model's growth from a chloride, or of a silicide or an aluminide. The model also missed our pass mark on published processes for Co, Cu, Ni, Pt, W and four nitrides, with no silicide or aluminide among them. They were listed beforehand, but the model was then changed after runs on closely related cycles, and a few weren't calculated. In rev-vdW-DF2 it grew the metal in 13 of 15 that did (7 if every adsorbate crowds every other, and 4 in RPBE), though two of those were only a Cu precursor's own decomposition. The count stayed at 13 until more of nitrogen's steps were added, which made it 14, but that came after these results had been seen, so the gain is no test. It grew the metal in just 2 of 12 more that had been set aside as poorer tests. It grew a conducting nitride in 2 of 10 that did, and only from 450 °C. Of 28 that gave an oxide, another nitride or nothing, it wrongly grew the conductor in 11 (4 with that crowding), and nothing in 14. With O₂ or O₃ as the only co-reactant, all 12 processes of Co, Cu, Ni and W really gave oxides, but it gave the metal in 7. It was off by a mean 122 K (23% of the absolute temperature; +89 K with its sign) in 11 lowest reported temperatures of growth, most of all on the nitrides, against 79 K for guessing their median. In 11 temperatures of decomposition, many only bounds and none on Cu or Ni, it was off by 264 K (51%; +264 K), or 135 K (26%; +84 K) with graphite, against 66 K. Those figures count as 650 °C the 2 that didn't grow below that, and the 7 that didn't decompose (1 with graphite)."], "members": [{"member": "C49-TiSi₂(021)", "note": "None up to 923 K in optB88-vdW and RPBE. With shared crowding, none. TiF3 leaves as fast as its vapour pressure in the model allows at 375 to 450 °C in r²SCAN+rVV10; 325 to 350 °C in optB88-vdW. That rate is an upper bound, and the pressure can be several powers of ten off, so any etching, onset or end of growth there is unsure. In rev-vdW-DF2 at 325 to 400 °C a dose converts or removes nearly all of the main solid in the one layer within reach, so with a deeper reach it might go on.", "rev-vdW-DF2": 523.0, "r²SCAN+rVV10": 623.0}, {"member": "C54-TiSi₂(111)", "note": "None up to 923 K in rev-vdW-DF2, optB88-vdW and RPBE. TiF3 leaves as fast as its vapour pressure in the model allows at 375 to 450 °C in r²SCAN+rVV10; 325 to 350 °C in optB88-vdW. That rate is an upper bound, and the pressure can be several powers of ten off, so any etching, onset or end of growth there is unsure. In rev-vdW-DF2 at 100 to 400 °C a dose converts or removes nearly all of the main solid in the one layer within reach, so with a deeper reach it might go on. Near or below the simulated amounts of Cl* and Si*, DFT's layers rebuild the face or react, so their saturation is unsure, and a real face may go on reacting.", "r²SCAN+rVV10": 523.0}, {"member": "C54-TiSi₂(131)", "note": "None up to 923 K in rev-vdW-DF2, r²SCAN+rVV10, optB88-vdW and RPBE. TiF3 leaves as fast as its vapour pressure in the model allows at 275 to 300 °C in rev-vdW-DF2; 375 to 475 °C in r²SCAN+rVV10; 325 to 400 °C in optB88-vdW. That rate is an upper bound, and the pressure can be several powers of ten off, so any etching, onset or end of growth there is unsure. Up to 400 °C the film is etched as TiCl4 in only some functionals (350 to 400 °C in rev-vdW-DF2; 300 to 400 °C in optB88-vdW; 350 to 400 °C in RPBE), so that may be their error."}, {"member": "Ti₅Si₃(0001)", "note": "None up to 923 K in rev-vdW-DF2, r²SCAN+rVV10, optB88-vdW and RPBE. TiF3 leaves as fast as its vapour pressure in the model allows at 375 to 475 °C in r²SCAN+rVV10; 325 to 350 °C in optB88-vdW. That rate is an upper bound, and the pressure can be several powers of ten off, so any etching, onset or end of growth there is unsure. In rev-vdW-DF2 at 300 to 400 °C a dose converts or removes nearly all of the main solid in the one layer within reach, so with a deeper reach it might go on."}]}, {"quantity": "the width of the film's window of self-limited growth up to 400 °C, in K (25 for each temperature in it)", "methods_and_checks": ["Our own mean-field simulations of thermal ALD on one face of the film, every 25 °C from 50 to 650 °C, with rate constants from plane-wave DFT: rev-vdW-DF2's structures and vibrations, and each functional's single points. Doses are 10 Pa of the precursor for 2 s and 100 Pa of each co-reactant for 10 s. optB88-vdW is close kin to rev-vdW-DF2, and RPBE has no dispersion, which can give a molecule a false barrier to landing. The model has only the film's own surface and buries free carbon only where a quantity says so, so it can miss the decomposition that ends a real window. It assumes that by-products never return, so that an uphill cycle can run, that a dose of Si or B limits itself, and that just one layer of a compound film can react in a cycle, and mixes freely. It also assumes that H and a co-reactant's own species don't crowd the precursor's, though in DFT's layers they do. Many windows rest on that, so a note gives rev-vdW-DF2's value with shared crowding where it differs. Each cycle has its own list of steps, whose choice can change a carbon-bearing precursor's growth hundreds of times, and decide whether there is any. A full layer can jam, since a step's products need their whole size in it, which can give a false lack of growth. Growth can be very sensitive to those sizes: making one residue 7% smaller cut one cycle's a hundredfold, and giving fragments that differ only in H their own sizes, in place of one, moved some onsets by over 200 K, in several functionals alike. Growth counts as the film's where it's near its composition, the precursor doesn't go on depositing with its residues, and no one foreign solid stays favoured, with over one atom a nm² of its foreign elements on the face, through all the doses (in unlimited growth, the precursor's) of the last cycle, or of most of the last ones where they swing. One usually is after some dose, so a real film may be impure. Growth doesn't count as self-limited where a longer dose of the precursor, or of a co-reactant with Al or Zn, was found to raise the deposit steeply, to several layers. All four functionals put every checked deposition from a halide, a carbonyl or RuO4 too far uphill, by about half of its enthalpy's mean size, so a lack of growth, or etching, may be false even where they agree. This model missed our pass mark against published processes (70% of each outcome right, and temperatures within 50 K, better than guessing their median and 75% in order). So did an earlier version, whose cases guided its changes. It ran at its own doses, on flat faces, and is fitted to no case, but wasn't built blind to any. Growth counted, self-limited or not, at any temperature that the paper tried, unless one foreign solid stayed favoured. The figures are rev-vdW-DF2's. Its new cases are too few for a pass. Of 6 processes that grew the metal, it grew it in 3, but all of those are just old cases with one more dose. In 6 that grew an oxide or a nitride, it grew no metal, but nothing else either. For 7 precursors, its temperatures of decomposition were a mean 219 K from the published ones (42% of the absolute temperature; +162 K with its sign), or 120 K (23%; +40 K) if their carbon can become graphite, against 85 K for guessing their median. Many of the published ones are only upper bounds, and one is disputed. On the old cases, which are no test of the changes, it grew the metal in 19 of the 24 that did (RPBE in 4, and rev-vdW-DF2 in 2 if every adsorbate crowds every other), and wrongly in 3 of the 11 that didn't. It was off by 78 K (16%; +58 K) in 18 lowest reported temperatures of growth, against 47 K for guessing, and by 267 K (50%; +255 K) in 8 of decomposition, or 126 K (24%; +37 K) with graphite, against 86 K. Temperatures outside 50 to 650 °C count as those ends, and without graphite 9 of the 15 precursors didn't decompose below 650 °C. Most of the processes that grew the metal burn the ligands of Ru, Rh or Ir, and none confirms the model's growth from a chloride, or of a silicide or an aluminide. The model also missed our pass mark on published processes for Co, Cu, Ni, Pt, W and four nitrides, with no silicide or aluminide among them. They were listed beforehand, but the model was then changed after runs on closely related cycles, and a few weren't calculated. In rev-vdW-DF2 it grew the metal in 13 of 15 that did (7 if every adsorbate crowds every other, and 4 in RPBE), though two of those were only a Cu precursor's own decomposition. The count stayed at 13 until more of nitrogen's steps were added, which made it 14, but that came after these results had been seen, so the gain is no test. It grew the metal in just 2 of 12 more that had been set aside as poorer tests. It grew a conducting nitride in 2 of 10 that did, and only from 450 °C. Of 28 that gave an oxide, another nitride or nothing, it wrongly grew the conductor in 11 (4 with that crowding), and nothing in 14. With O₂ or O₃ as the only co-reactant, all 12 processes of Co, Cu, Ni and W really gave oxides, but it gave the metal in 7. It was off by a mean 122 K (23% of the absolute temperature; +89 K with its sign) in 11 lowest reported temperatures of growth, most of all on the nitrides, against 79 K for guessing their median. In 11 temperatures of decomposition, many only bounds and none on Cu or Ni, it was off by 264 K (51%; +264 K), or 135 K (26%; +84 K) with graphite, against 66 K. Those figures count as 650 °C the 2 that didn't grow below that, and the 7 that didn't decompose (1 with graphite)."], "members": [{"member": "C49-TiSi₂(021)", "note": "With shared crowding, 0 K. TiF3 leaves as fast as its vapour pressure in the model allows at 375 to 450 °C in r²SCAN+rVV10; 325 to 350 °C in optB88-vdW. That rate is an upper bound, and the pressure can be several powers of ten off, so any etching, onset or end of growth there is unsure. In rev-vdW-DF2 at 325 to 400 °C a dose converts or removes nearly all of the main solid in the one layer within reach, so with a deeper reach it might go on.", "optB88-vdW": 0.0, "RPBE": 0.0}, {"member": "C54-TiSi₂(111)", "note": "TiF3 leaves as fast as its vapour pressure in the model allows at 375 to 450 °C in r²SCAN+rVV10; 325 to 350 °C in optB88-vdW. That rate is an upper bound, and the pressure can be several powers of ten off, so any etching, onset or end of growth there is unsure. In rev-vdW-DF2 at 100 to 400 °C a dose converts or removes nearly all of the main solid in the one layer within reach, so with a deeper reach it might go on. Near or below the simulated amounts of Cl* and Si*, DFT's layers rebuild the face or react, so their saturation is unsure, and a real face may go on reacting.", "rev-vdW-DF2": 0.0, "optB88-vdW": 0.0, "RPBE": 0.0}, {"member": "C54-TiSi₂(131)", "note": "TiF3 leaves as fast as its vapour pressure in the model allows at 275 to 300 °C in rev-vdW-DF2; 375 to 475 °C in r²SCAN+rVV10; 325 to 400 °C in optB88-vdW. That rate is an upper bound, and the pressure can be several powers of ten off, so any etching, onset or end of growth there is unsure. Up to 400 °C the film is etched as TiCl4 in only some functionals (350 to 400 °C in rev-vdW-DF2; 300 to 400 °C in optB88-vdW; 350 to 400 °C in RPBE), so that may be their error.", "rev-vdW-DF2": 0.0, "r²SCAN+rVV10": 0.0, "optB88-vdW": 0.0, "RPBE": 0.0}, {"member": "Ti₅Si₃(0001)", "note": "TiF3 leaves as fast as its vapour pressure in the model allows at 375 to 475 °C in r²SCAN+rVV10; 325 to 350 °C in optB88-vdW. That rate is an upper bound, and the pressure can be several powers of ten off, so any etching, onset or end of growth there is unsure. In rev-vdW-DF2 at 300 to 400 °C a dose converts or removes nearly all of the main solid in the one layer within reach, so with a deeper reach it might go on.", "rev-vdW-DF2": 0.0, "r²SCAN+rVV10": 0.0, "optB88-vdW": 0.0, "RPBE": 0.0}]}]}